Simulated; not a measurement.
{"property": "nucleation of a metal on a surface: a small cluster, flat against heaped", "metal": "Co", "atoms": 4, "substrate": "monolayer WS₂", "series": ["Co clusters on monolayer WS₂, by the number of atoms", "Clusters of 4 atoms on monolayer WS₂, by the metal", "Clusters of 4 Co atoms, by the substrate"], "slab": "It's one free-standing layer. Its cell has 48 atoms.", "method": "Plane-wave PAW DFT, with a dipole correction, a 2×2 k-mesh and 0.03 eV of Gaussian smearing, from which the energies are extrapolated to none. r²SCAN+rVV10 (cutoff 510 eV) chose the structures. PBEsol (420 eV) and rev-vdW-DF2 (420 eV) relaxed those again wherever they give a value, with no wider search. Each of these has its own lattice constant. HSE06+D3(BJ) (420 eV) gives single points on r²SCAN+rVV10's structures. In the DFT code each final energy had a search for lower electronic states with collinear spins, which doesn't try every magnetic order. There is no spin–orbit, zero-point or thermal term, and no vibrations were calculated. The free atom is in each method's lowest state, which needn't be the real atom's.", "search": "The learned potentials PET-MAD-S v1.6.0 and PET-OMat-S v1.0.0 (with D3) and a third one relaxed 450 random, grown and altered starts, and any that split or came within 4.3 Å of its periodic image was dropped. r²SCAN+rVV10 at 450 eV on a 1×1 k-mesh shifted off Γ began to relax 20 of their low structures, and went on with 6, of which 3 had the full settings. A potential also chose some of the relaxations' steps, but every structure here ends on DFT's own forces (at most 0.06 eV/Å, or 0.08 in the other relaxed methods).", "definitions": "A cluster is heaped if an atom sits on top of others, or stands over 1.2 Å above one and clearly further from the slab, so an upright one counts. Any other is called flat, and can be tilted, puckered or even three-dimensional. Either may be a saddle. One under which a bond of the slab has parted counts apart, as reacted. Reactions, alloying and defects weren't searched for. But for their difference, the energies are of the lower of flat and heaped, and a positive binding is a gain.", "known_errors": "This method missed our own marks against measurements. In r²SCAN+rVV10, dimers' binding on metals had a median error of 47% (0.09 eV; always guessing the measured median gives 34%), too strong in 6 of 14, with the right sign in 10 of 11 changes over 0.1 eV. Lone atoms' binding, nearly all on metals, had a median error of 26% (0.53 eV; always guessing the measured median gives 15%), too strong in 21 of 26, with the right sign in 48 of 62 changes over 0.1 eV. Whether the flat cluster of six is the lower gave the observed wetting in 50 of 59 pairs, and wrongly said 'wets' in 9 and 'does not wet' in 0, while guessing that metals alone are wetted gets 50. No nitride, silica or passivated face was among these. A search of twice the effort from another seed, on 25 random pairs of this sort, ended over 0.1 eV lower for 8 of 129 structures and as much higher for 1 (by at most 1.2 eV, or 11% of that one's binding against free atoms). It found 6 forms that the first hadn't, and missed 3. With a denser mesh (and a metal one layer thicker) or a wider sheet, the binding per atom of 12 clusters of four against free atoms moved by at most 0.09 eV (2%). Heaped less flat moved by at most 0.11 eV (10% of its mean size), but for one case whose new search missed the lowest heap, by 2.0 eV.", "doubts": ["Some of these results are doubtful; see the notes after them."], "energies_eV": {"heaped less flat, for the whole cluster (positive if flat is lower)": {"r²SCAN+rVV10": -0.7, "PBEsol": -0.31, "rev-vdW-DF2": -0.6, "HSE06+D3(BJ)": -0.87}, "binding per atom, against lone adatoms": {"r²SCAN+rVV10": 0.62, "PBEsol": 0.61, "rev-vdW-DF2": 0.63, "HSE06+D3(BJ)": 0.61}, "binding of the last atom, against a lone adatom": {"r²SCAN+rVV10": 1.21, "PBEsol": 0.8, "rev-vdW-DF2": 1.05}, "energy per atom over the bulk metal": {"r²SCAN+rVV10": 2.13, "PBEsol": 2.04, "rev-vdW-DF2": 2.03}, "binding per atom, against free atoms": {"r²SCAN+rVV10": 2.76, "PBEsol": 3.78, "rev-vdW-DF2": 3.14, "HSE06+D3(BJ)": 1.82}, "binding against two clusters, of 2 and 2 atoms": {"r²SCAN+rVV10": 1.63, "PBEsol": 1.23, "rev-vdW-DF2": 1.44, "HSE06+D3(BJ)": 1.46}}, "agreement_on_the_sign": {"heaped less flat, for the whole cluster (positive if flat is lower)": "all 4 methods agree", "binding per atom, against lone adatoms": "all 4 methods agree"}, "structures_in_r²SCAN+rVV10": {"surface_cell_ang": [[12.68, 0.0], [6.34, 10.98]], "flat": {"shape": "planar", "raised_atoms": 0, "distances_between_neighbours_ang": [2.69, 2.78, 2.78, 2.94, 2.94], "each_atom's_nearest_in_the_slab_ang": ["S 2.06, S 2.06, S 2.31", "S 2.09, S 2.17, S 2.32", "S 2.09, S 2.17, S 2.32", "S 1.98, S 2.12, S 2.12"], "heights_over_the_clean_slab's_highest_atom_but_H_ang": [1.05, 1.16, 1.16, 0.95], "largest_move_of_a_slab_atom_but_H_ang": 0.13, "bader_charge_e": 1.55, "atoms'_Hirshfeld_moments_muB": [1.1, 1.5, 1.5, 0.2], "moment_of_the_cell_muB": 4.0, "highest_filled_and_lowest_empty_level_on_the_mesh_from_the_vacuum_eV": [-4.45, -3.77], "binding_within_the_cluster_lifted_off_and_frozen_eV": 5.23, "binding_of_that_frozen_cluster_to_the_slab_eV": 5.1, "distance_to_its_periodic_image_ang": 8.7, "atoms_from_its_middle_ang": ["Co 2.14 1.24 -0.03", "Co -0.64 1.19 0.08", "Co 0.71 -1.15 0.08", "Co -2.22 -1.28 -0.13"], "nearest_slab_atoms_ang": ["S -0.78 -0.45 -1.21", "S 0.77 2.37 -1.07", "S 2.44 -0.52 -1.07", "S -2.35 -3.20 -1.02", "S -3.94 -0.44 -1.02", "S 3.95 2.28 -1.03", "S 0.80 -3.17 -1.05", "S -2.35 2.28 -1.05", "W -2.38 -1.37 -2.72", "W 2.39 1.38 -2.68", "W 0.84 -1.39 -2.72", "W -0.78 1.42 -2.72"]}, "heaped": {"shape": "three-dimensional", "raised_atoms": 1, "distances_between_neighbours_ang": [2.36, 2.36, 2.36, 2.66, 2.66, 2.66], "each_atom's_nearest_in_the_slab_ang": ["S 2.10, S 2.10, S 2.36", "S 2.10, S 2.10, S 2.36", "S 2.10, S 2.10, S 2.36", "S 3.48"], "heights_over_the_clean_slab's_highest_atom_but_H_ang": [1.12, 1.12, 1.12, 2.91], "largest_move_of_a_slab_atom_but_H_ang": 0.16, "bader_charge_e": 1.12, "atoms'_Hirshfeld_moments_muB": [1.3, 1.3, 1.3, 2.2], "moment_of_the_cell_muB": 6.0, "highest_filled_and_lowest_empty_level_on_the_mesh_from_the_vacuum_eV": [-4.3, -3.96], "binding_within_the_cluster_lifted_off_and_frozen_eV": 6.68, "binding_of_that_frozen_cluster_to_the_slab_eV": 4.35, "distance_to_its_periodic_image_ang": 10.0, "atoms_from_its_middle_ang": ["Co -1.33 0.77 -0.45", "Co 0.00 -1.54 -0.45", "Co 1.33 0.77 -0.45", "Co 0.00 0.00 1.34"], "nearest_slab_atoms_ang": ["S 0.00 1.98 -1.53", "S 1.72 -0.99 -1.53", "S -1.72 -0.99 -1.53", "S -3.16 1.82 -1.51", "S 3.16 1.82 -1.51", "S 0.00 -3.65 -1.51", "W 1.57 0.91 -3.13", "W -1.57 0.91 -3.13", "W 0.00 -1.81 -3.13"]}}, "states_in_HSE06+D3(BJ)": {"flat": {"moment_of_the_cell_muB": 4.0, "highest_filled_and_lowest_empty_level_on_the_mesh_from_the_vacuum_eV": [-4.39, -3.27]}, "heaped": {"moment_of_the_cell_muB": 6.0, "highest_filled_and_lowest_empty_level_on_the_mesh_from_the_vacuum_eV": [-4.45, -3.31]}, "clean slab": {"band_edges_from_the_vacuum_on_a_3x3_mesh_through_Gamma_eV": [-6.12, -3.79]}, "D3's_part_of_heaped_less_flat_which_can_jump_with_coordination_eV": 0.41}, "lone_adatom": {"binding_against_the_free_atom_eV": {"r²SCAN+rVV10": 2.14, "PBEsol": 3.17, "rev-vdW-DF2": 2.5, "HSE06+D3(BJ)": 1.22}, "in_r²SCAN+rVV10": {"each_atom's_nearest_in_the_slab_ang": ["S 2.09, S 2.09, S 2.16"], "heights_over_the_clean_slab's_highest_atom_but_H_ang": [0.98], "largest_move_of_a_slab_atom_but_H_ang": 0.1, "bader_charge_e": 0.5, "atoms'_Hirshfeld_moments_muB": [1.1], "moment_of_the_cell_muB": 1.0, "highest_filled_and_lowest_empty_level_on_the_mesh_from_the_vacuum_eV": [-4.67, -4.01]}}, "free_atom's_unpaired_electrons": {"r²SCAN+rVV10": 3.0, "PBEsol": 3.0, "rev-vdW-DF2": 3.0, "HSE06+D3(BJ)": 3.0}, "bulk_metal_cohesive_energy_eV": {"r²SCAN+rVV10": 4.89, "PBEsol": 5.82, "rev-vdW-DF2": 5.17}, "fcc_Co_over_the_hcp_that_is_the_reference_eV": {"r²SCAN+rVV10": -0.04, "PBEsol": 0.02, "rev-vdW-DF2": 0.02}, "clean_slab_in_r²SCAN+rVV10": {"band_edges_from_the_vacuum_on_a_3x3_mesh_through_Gamma_eV": [-5.95, -3.98]}, "other_runs": "Those of the lone adatom, the clean slab and the other references are in this pair's record of two atoms, and each smaller cluster's in its own.", "notes_on_the_results": {"doubts": ["With 2 and 3 Co a reacted structure lies lower in r²SCAN+rVV10, so the intact ones that the energies use are only metastable."]}, "run_times": ["relaxations with a learned potential, and not DFT, 5 runs (52 atoms): 1 to 24 s each on one shared H100.", "search for a cluster's structures on the learned potential PET-MAD-S v1.6.0 (52 atoms): 178 s on 8 vCPUs (Intel Xeon).", "search for a cluster's structures on the learned potential PET-OMat-S v1.0.0 (52 atoms): 154 s on 8 vCPUs (AMD EPYC).", "r²SCAN+rVV10 points of a first look at a cluster, in the DFT code, 12 runs (52 atoms): 57 to 309 s each on 8 vCPUs (AMD EPYC, Intel Xeon).", "r²SCAN+rVV10 points of a first look at a cluster (first steps chosen on PET-MAD-S v1.6.0, corrected to them), in the DFT code, 4 runs (52 atoms): 99 to 148 s each on 8 vCPUs (AMD EPYC, Intel Xeon).", "r²SCAN+rVV10 points of a first look at a cluster (first steps chosen on PET-OMat-S v1.0.0, corrected to them), in the DFT code, 4 runs (52 atoms): 73 to 92 s each on 8 vCPUs (AMD EPYC).", "r²SCAN+rVV10 points that relax a cluster, in the DFT code, 3 runs (52 atoms): 151 to 629 s each on 8 vCPUs (AMD EPYC, Intel Xeon).", "r²SCAN+rVV10 points that relax a cluster (first steps chosen on PET-OMat-S v1.0.0, corrected to them), in the DFT code, 2 runs (52 atoms): 47 to 100 s each on 8 vCPUs (AMD EPYC).", "r²SCAN+rVV10 points that relax a cluster (first steps chosen on PET-MAD-S v1.6.0, corrected to them), in the DFT code (52 atoms): 437 s on 8 vCPUs (AMD EPYC).", "r²SCAN+rVV10 points that relax a cluster, with the search for lower states, in the DFT code, 2 runs (52 atoms): 1,004 to 1,762 s each on 16 vCPUs (Intel Xeon).", "r²SCAN+rVV10 points that relax a cluster, with the search for lower states (first steps chosen on PET-MAD-S v1.6.0, corrected to them), in the DFT code (52 atoms): 2,480 s on 16 vCPUs (Intel Xeon).", "PBEsol points that relax a cluster, with the search for lower states, in the DFT code (52 atoms): 154 s on 16 vCPUs (AMD EPYC).", "rev-vdW-DF2 points that relax a cluster, with the search for lower states, in the DFT code (52 atoms): 553 s on 16 vCPUs (Intel Xeon).", "HSE06+D3(BJ) single point of a cluster on its slab, with the search for lower states, in the DFT code, 2 runs (52 atoms): 3,391 to 4,864 s each on 32 vCPUs (Intel Xeon).", "r²SCAN+rVV10 single points of a cluster lifted off its slab, with the search for lower states, in the DFT code, 2 runs (4 atoms): 515 to 608 s each on 8 vCPUs (AMD EPYC).", "PBEsol points that relax a cluster, with the search for lower states (first steps chosen on PET-MAD-S v1.6.0, corrected to them), in the DFT code (52 atoms): 443 s on 16 vCPUs (Intel Xeon 6975P-C).", "rev-vdW-DF2 points that relax a cluster, with the search for lower states (first steps chosen on PET-MAD-S v1.6.0, corrected to them), in the DFT code (52 atoms): 554 s on 16 vCPUs (Intel Xeon)."]}